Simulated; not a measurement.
{"material": "Fm-3m Pd(100) on F-43m ScNiBi(100)", "family": "metals on semiconductors and insulators", "design": {"substrate": "ScNiBi", "film": "Pd", "fit": 1}, "method": "One abrupt interface between two stoichiometric slabs in vacuum, at 0 K, with the film strained to the substrate. Indices are on the axes of each space group's standard setting. Each crystal was relaxed beforehand in r²SCAN+rVV10 in VASP. The learned potential PET-MAD ranked its faces and endings, and with D3 chose the arrangement, and but for magnetic metals and some other magnets set the film's thinning and inner displacements and each slab's far face, which DFT holds as they are. r²SCAN+rVV10 in our DFT code (PAW, 480 eV, dipole correction) relaxed up to 6 Å on each side of the interface, and the same atoms of each slab alone, for up to three pairs of endings. The values are those of the pair with the highest work of separation less the cost of its two cuts, which is the potential's less what the bare slabs gain in DFT. Band edges are those of the unstrained bulk crystals in HSE06, plus any spin–orbit shift from r²SCAN in VASP, lined up by the atoms' potentials in each slab's middle, and followed to the interface along any field there.", "check_against_measurements": {"summary": "The barriers were compared with published measurements on 249 pairs, whatever face was measured and with a pair's two barriers related by its measured gap, and were 0.45 eV off for electrons and 0.53 for holes (root mean square), with the largest misses on wide gaps. Their differences between two substrates under one metal beat predicting none, though for electrons only narrowly without the gaps of over 5 eV, but those between two metals on one substrate didn't: they were 0.44 eV off against 0.38, though 70% of those measured at 0.2 eV or more had the right sign. The works were compared with those of 62 pairs, mostly from liquid drops on ceramics or glass and then raised by 28% (the median by which the solid metals' calculated surface energies exceed their liquids' measured surface tensions), and were 0.76 J/m² too high on average, most of all on nitrides, SiC and diamond, and their differences were worse than predicting none (1.04 against 0.54 J/m²). The dipole is unchecked. Where two metals' barriers were calculated to differ by 0.65 eV or more, the measured difference was typically a third of that, so a ranking of metals is the calculation's, and may not hold in real contacts. The 25 electron barriers that were calculated at 0.6 eV or less, with 1.5 eV or more for holes, were 0.5 eV too low on average. About a fifth of the library was added after this comparison: most of its magnets, ordered alloys and semimetals, every crystal of over 24 atoms, and those with Pr, Nd or a noble gas. Eleven electron barriers with those metals, seven of them Cr's, were then 0.77 eV off, or 0.43 without Cr on BN, which was 2.2 eV too low. Three more were stopped unfinished.", "properties": {"electron barrier": {"bar": "missed, with an error in a change of substrate of 0.63 eV, against a bar of 0.40 and 1.31 for predicting no change", "least_change_taken_as_resolved": "0.65 eV"}, "hole barrier": {"bar": "missed, with an error in a change of substrate of 0.80 eV, against a bar of 0.40 and 1.71 for predicting no change", "least_change_taken_as_resolved": "0.8 eV"}}, "failed": {"a barrier's change between two metals on one substrate": "an error of 0.44 eV, against a bar of 0.40 and 0.38 for predicting no change", "work of separation": "an error in a change of 1.04 J/m², against a bar of 0.45 and 0.54 for predicting no change"}}, "known_limit": "Against measurements of liquid metals on crystals with a gap, this method's works of separation did worse than predicting no change. They are those of ideal, clean faces, and can be many times the measured ones, above all on diamond, SiC and nitrides. Our DFT code often warns that a k-mesh, which is shifted off Γ, lacks the crystal's symmetry. For 107 bulk crystals with that warning, the HSE06 gaps were within 0.1 eV of VASP's. Its effect on the slabs is untested.", "warnings": ["Spin–orbit coupling may close or invert ScNiBi's gap, which these edges don't allow for, so they may be out by a few tenths of an eV.", "Nothing tests how far the two crystals would react in time, or whether this interface could be grown. Other faces, endings or oxygen contents can give very different values."], "caution": "Some of these results are doubtful; see the notes after them.", "substrate": {"formula": "ScNiBi", "space_group": "F-43m", "lattice_lengths_A": [6.195, 6.195, 6.195], "face": "(100)", "cells_in_the_ending": 2, "outer_planes_before_relaxing": "Ni, Sc₂Bi₂ at 1.5 Å", "on_the_relaxed_bare_face": "each element's outermost atom lies at a depth of 0.0 Å for Ni, 1.0 Å for Bi and 1.3 Å for Sc", "hse06_gap_eV": 0.2, "r2scan_rvv10_gap_without_spin_orbit_coupling_eV": 0.26, "spin_orbit_coupling_included": true, "bare_ionisation_energy_eV": 3.68, "bare_electron_affinity_eV": 3.47}, "film": {"formula": "Pd", "space_group": "Fm-3m", "lattice_lengths_A": [3.897, 3.897, 3.897], "face": "(100)", "cells_in_the_ending": 1, "outer_planes_before_relaxing": "Pd, Pd at 1.9 Å", "note": "The lattice lengths are the unstrained crystal's, and the bare levels the strained film's.", "bare_work_function_eV": 5.17}, "fit": "5 cells of Pd(100) on 2 of ScNiBi(100), with [031] along [001], in 38.4 Å² and 78 atoms; the film is strained by +0.5% and +0.5% in the plane and −0.8% along its normal", "values": {"electron_barrier_eV": 0.28, "hole_barrier_eV": -0.07, "work_of_separation_J_per_m2": 3.33, "shortest_distance_across_A": 2.45, "interface_dipole_eV": 1.42}, "standard_errors": {"electron_barrier_eV": 0.2, "hole_barrier_eV": 0.2, "interface_dipole_eV": 0.2}, "definitions": {"electron_barrier_eV": "The substrate's conduction edge less the Fermi level.", "hole_barrier_eV": "The Fermi level less the substrate's valence edge.", "work_of_separation_J_per_m2": "The energy to part the interface into two relaxed slabs, with the film still strained.", "shortest_distance_across_A": "The shortest distance between an atom of the substrate and one of the film.", "interface_dipole_eV": "How far joining raises the film's levels against the substrate's, from where a common vacuum level puts them.", "standard_errors": "Rough allowances for tied endings, a field in a slab, charge in r²SCAN's bands or a semimetal's gap on the k-mesh. They aren't statistical, and leave out the method's own error."}, "search": ["the learned potential PET-MAD, with D3's dispersion, relaxed 32 placings, and has a work of separation of 3.44 J/m² for this one", "ScNiBi(100) is made neutral by a partly filled outer plane, and ends, before relaxing and in 2 cells of its face, in Ni, Sc₂Bi₂ at 1.5 Å"], "other_endings": [], "bonding": "shortest distance across 2.45 Å (Pd–Ni, the film's atom first); contacts within 1.17 times their covalent radii and 0.7 Å of both atoms' shortest: Pd–Ni 10.4 per nm² at 2.45–2.48 Å, Pd–Sc 10.4 per nm² at 2.62–2.81 Å, Pd–Bi 10.4 per nm² at 2.79–2.99 Å", "structure": {"cell_A": [[4.381, 4.381, 0.0], [-4.381, 4.381, 0.0], [0.0, 0.0, 48.0]], "symbols": "Ni Sc Bi Sc Bi Ni Ni Sc Bi Sc Bi Ni Ni Sc Bi Sc Bi Ni Ni Sc Bi Sc Bi Ni Ni Sc Bi Sc Bi Ni Ni Sc Bi Sc Bi Ni Ni Sc Bi Sc Bi Ni Ni Sc Bi Sc Bi Ni Pd Pd Pd Pd Pd Pd Pd Pd Pd Pd Pd Pd Pd Pd Pd Pd Pd Pd Pd Pd Pd Pd Pd Pd Pd Pd Pd Pd Pd Pd", "substrate_atoms": 48, "positions_from_the_learned_potential_A": [[2.18, 4.38, 6.55], [2.19, 2.29, 7.85], [-0.14, 4.39, 7.59], [2.19, 6.49, 7.85], [-4.25, 4.39, 7.59], [-0.0, 2.19, 9.29], [-0.0, 6.58, 9.29], [-0.0, 0.0, 10.78], [2.19, 6.57, 10.85], [-0.0, 4.38, 10.78], [2.19, 2.19, 10.85], [2.19, 4.38, 12.36], [-2.19, 4.38, 12.36], [2.19, 2.19, 13.91], [0.0, 4.38, 13.91], [-2.19, 2.19, 13.91], [-0.0, 8.76, 13.91], [0.0, 2.19, 15.46], [0.0, 6.57, 15.46], [-4.38, 4.38, 17.01], [2.19, 6.57, 17.01], [0.0, 4.38, 17.01], [2.19, 2.19, 17.01], [2.19, 4.38, 18.56], [-2.19, 4.38, 18.56], [2.19, 2.19, 20.11], [-0.0, 4.38, 20.11], [2.19, 6.57, 20.11], [4.38, 4.38, 20.11], [0.0, 2.19, 21.66], [0.0, 6.57, 21.66], [-4.38, 4.38, 23.2], [2.19, 6.57, 23.2], [0.0, 4.38, 23.2], [2.19, 2.19, 23.2], [2.19, 4.38, 24.75], [-2.19, 4.38, 24.75], [2.18, 2.2, 26.26], [-0.0, 4.38, 26.32], [-2.18, 2.19, 26.26], [-4.38, 4.38, 26.32], [-0.0, 2.19, 27.8], [0.0, 6.57, 27.8], [4.31, 4.45, 29.57], [2.16, 6.55, 29.3], [0.07, 4.32, 29.56], [-2.16, 6.6, 29.3], [-2.19, 4.38, 30.54], [1.31, 6.13, 41.45], [0.43, 7.89, 39.55], [1.3, 6.14, 37.64], [0.44, 7.89, 35.71], [1.34, 6.1, 33.8], [0.35, 7.86, 31.93], [-0.45, 0.88, 41.45], [-1.32, 2.63, 39.55], [-0.45, 0.88, 37.64], [-1.32, 2.64, 35.72], [-0.46, 0.87, 33.79], [-1.28, 2.55, 31.88], [0.43, 3.51, 41.45], [-0.45, 5.26, 39.55], [0.43, 3.51, 37.64], [-0.45, 5.27, 35.71], [0.45, 3.51, 33.79], [-0.35, 5.28, 31.93], [-1.32, 7.01, 41.45], [2.18, 4.38, 39.55], [-1.32, 7.01, 37.64], [2.18, 4.38, 35.74], [-1.35, 7.05, 33.8], [2.19, 4.38, 31.4], [-2.2, 4.38, 41.45], [1.3, 1.75, 39.55], [-2.2, 4.38, 37.64], [1.3, 1.75, 35.72], [-2.2, 4.39, 33.78], [1.27, 1.83, 31.88]], "relaxed_positions_A": [[2.18, 4.38, 6.55], [2.19, 2.29, 7.85], [-0.14, 4.39, 7.59], [2.19, 6.49, 7.85], [-4.25, 4.39, 7.59], [-0.0, 2.19, 9.29], [-0.0, 6.58, 9.29], [-0.0, 0.0, 10.78], [2.19, 6.57, 10.85], [-0.0, 4.38, 10.78], [2.19, 2.19, 10.85], [2.19, 4.38, 12.36], [-2.19, 4.38, 12.36], [2.19, 2.19, 13.91], [0.0, 4.38, 13.91], [-2.19, 2.19, 13.91], [0.0, 8.76, 13.91], [0.0, 2.19, 15.46], [0.0, 6.57, 15.46], [-4.38, 4.38, 17.01], [2.19, 6.57, 17.01], [0.0, 4.38, 17.01], [2.19, 2.19, 17.01], [2.19, 4.38, 18.56], [-2.19, 4.38, 18.56], [2.19, 2.19, 20.11], [0.0, 4.38, 20.11], [2.19, 6.57, 20.11], [4.38, 4.38, 20.11], [0.0, 2.19, 21.66], [0.0, 6.57, 21.66], [-4.38, 4.38, 23.2], [2.19, 6.57, 23.2], [0.0, 4.38, 23.2], [2.19, 2.19, 23.2], [2.19, 4.38, 24.75], [-2.19, 4.38, 24.75], [2.18, 2.2, 26.27], [-0.01, 4.38, 26.32], [-2.19, 2.18, 26.27], [-4.37, 4.38, 26.32], [-0.0, 2.19, 27.82], [-0.0, 6.57, 27.82], [4.32, 4.46, 29.55], [2.15, 6.55, 29.32], [0.06, 4.3, 29.55], [-2.15, 6.59, 29.32], [-2.19, 4.38, 30.55], [1.31, 6.13, 41.5], [0.44, 7.89, 39.6], [1.31, 6.13, 37.69], [0.45, 7.88, 35.76], [1.35, 6.09, 33.84], [0.35, 7.86, 31.94], [-0.44, 0.88, 41.5], [-1.32, 2.63, 39.6], [-0.44, 0.88, 37.69], [-1.31, 2.63, 35.76], [-0.46, 0.87, 33.84], [-1.28, 2.56, 31.91], [0.44, 3.51, 41.5], [-0.44, 5.26, 39.6], [0.44, 3.51, 37.69], [-0.45, 5.26, 35.76], [0.45, 3.51, 33.84], [-0.35, 5.29, 31.94], [-1.32, 7.01, 41.5], [2.19, 4.38, 39.6], [-1.32, 7.01, 37.69], [2.19, 4.38, 35.79], [-1.35, 7.06, 33.84], [2.19, 4.38, 31.38], [-2.19, 4.38, 41.5], [1.31, 1.75, 39.6], [-2.19, 4.38, 37.69], [1.31, 1.75, 35.76], [-2.19, 4.38, 33.81], [1.27, 1.82, 31.91]], "largest_force_eV_per_A": 0.013}, "notes_on_the_results": {"warnings": ["ScNiBi's bare levels, and so the dipole, are those of its partly filled plane, and may be far from a real surface's. So may the line-up, where the crystals hardly bond.", "The Fermi level has reached r²SCAN's own valence band, whose carriers hold it back, so the barriers are less sure. The edges are read just behind the relaxed atoms.", "A negative barrier's size isn't reliable, since the edges were corrected after the charge had settled, and the k-mesh misses the band's extremum. It means that there is little or no barrier, and that the other is about the gap."]}, "run_times": ["structure search with the learned potential PET-MAD and D3 (78 atoms): 106 s on 16 vCPUs (Intel Xeon).", "r²SCAN+rVV10 potentials and edges of a bulk crystal in our DFT code (3 atoms): 10 s on 16 vCPUs (AMD EPYC).", "HSE06 band edges of a bulk crystal in our DFT code (3 atoms): 7 s on 16 vCPUs (AMD EPYC).", "r²SCAN+rVV10 relaxation of a slab in our DFT code, 3 runs (30 to 78 atoms): 58 to 786 s each on 16 vCPUs (Intel Xeon).", "r²SCAN+rVV10 single point of a slab in our DFT code, 3 runs (30 to 78 atoms): 40 to 558 s each on 16 vCPUs (AMD EPYC, Intel Xeon)."]}